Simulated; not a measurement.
{"series": "Adsorption of the methylaluminium chlorides on α-quartz SiO₂(0001) with 9.7 F per nm²", "what_changes": "the number of Cl", "about": "These values are gathered from the members' own records, and the series may have further members that aren't given here. A pair of members is compared in the methods that have both. The methods disagree on it if two put it in opposite orders, each by more than any stated margin, and it's otherwise too close to tell if one is within that margin. Signs are counted likewise. A percentage is null where the mean size is within the margin. Agreement between methods doesn't show that they're right.", "quantities": [{"quantity": "adsorption energy, in eV", "methods_and_checks": ["Plane-wave PAW DFT, with one adsorbate in a periodic slab's cell. A learned potential proposed the poses, r²SCAN+rVV10 relaxed the best, and the other functionals took its lowest structure, which they relaxed again on metals and left as it was elsewhere, so another form may be lower in them. Each value is for the lowest structure found in which the adsorbate stays whole, counted from the clean slab and the free adsorbate, and is negative for binding. A member that reacted in every start, or in effect in its lowest structure, is missing. Reactions weren't searched for and no barrier was calculated, so a member with no remark on a lower product may be only metastable too. Members can also differ in their cell, as each one's coverage shows, and unlike surfaces in their slab's thickness and in how fully they're ended."], "members": [{"member": "AlMe3", "note": "0.7 per nm²; Al partly bonded to the surface's F at 2.19 Å; counted from the monomer, though its vapour can be largely dimers; the search also met a lower product of a reaction, at -1.39 eV in r²SCAN+rVV10; its class is unchecked against measurements", "r²SCAN+rVV10": -0.46, "rev-vdW-DF2": -0.36, "RPBE-D3": -0.33, "HSE06-D3": -0.46, "ωB97M-V": -0.45}, {"member": "AlMe2Cl", "note": "0.7 per nm²; Al bonded to the surface's F at 2.11 Å; counted from the monomer, though its vapour can be largely dimers; the search also met a lower product of a reaction, at -1.32 eV in r²SCAN+rVV10; its class is unchecked against measurements", "r²SCAN+rVV10": -0.56, "rev-vdW-DF2": -0.42, "RPBE-D3": -0.36, "HSE06-D3": -0.55, "ωB97M-V": -0.55}, {"member": "AlCl3", "note": "0.7 per nm²; Al bonded to the surface's F at 1.96 Å; counted from the monomer, though its vapour can be largely dimers; its class is unchecked against measurements", "r²SCAN+rVV10": -0.69, "rev-vdW-DF2": -0.51, "RPBE-D3": -0.44, "HSE06-D3": -0.69, "ωB97M-V": -0.68}], "agreement": {"margin": 0.05, "all methods": {"on_each_member's_sign": {"agree": 3, "disagree": 0}, "on_each_pair's_order": {"agree": 2, "disagree": 0, "too_close_to_tell": 1}}, "rev-vdW-DF2 against r²SCAN+rVV10": {"on_each_member's_sign": {"agree": 3, "disagree": 0}, "on_each_pair's_order": {"agree": 3, "disagree": 0}, "mean_difference": 0.14, "mean_absolute_difference_as_percent_of_the_mean_size": 24.6, "mean_absolute_difference_in_changes_between_members_as_percent_of_their_mean_size": 34.8}, "RPBE-D3 against r²SCAN+rVV10": {"on_each_member's_sign": {"agree": 3, "disagree": 0}, "on_each_pair's_order": {"agree": 2, "disagree": 0, "too_close_to_tell": 1}, "mean_difference": 0.193, "mean_absolute_difference_as_percent_of_the_mean_size": 33.9, "mean_absolute_difference_in_changes_between_members_as_percent_of_their_mean_size": 52.2}, "HSE06-D3 against r²SCAN+rVV10": {"on_each_member's_sign": {"agree": 3, "disagree": 0}, "on_each_pair's_order": {"agree": 3, "disagree": 0}, "mean_difference": 0.00333, "mean_absolute_difference_as_percent_of_the_mean_size": 0.6, "mean_absolute_difference_in_changes_between_members_as_percent_of_their_mean_size": 4.3}, "ωB97M-V against r²SCAN+rVV10": {"on_each_member's_sign": {"agree": 3, "disagree": 0}, "on_each_pair's_order": {"agree": 3, "disagree": 0}, "mean_difference": 0.01, "mean_absolute_difference_as_percent_of_the_mean_size": 1.8, "mean_absolute_difference_in_changes_between_members_as_percent_of_their_mean_size": 0.0}}}]}